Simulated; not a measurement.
{"formula": "Y2PdAg", "space_group": "P2_1/m", "property": "Bader charges", "method": {"name": "r²SCAN, with Bader's analysis of the density", "program": "our DFT code", "known_error": "In our tests on over 100 crystals, our DFT code's and VASP's mean charges of an element differed by 0.01 e in the median, and by about 0.3 e at most, in perchlorates, where our DFT code's match a calculation with all the electrons."}, "notes": ["A Bader charge is not an oxidation state: in a salt it's usually smaller, and in an alloy it also counts how the atoms share the space.", "Our own script averages the atoms' charges, and gives any maximum of the density on a bond between two like atoms of a non-metal or metalloid to those atoms.", "Electrons between the atoms, as in an electride, count as an atom's unless the density has a maximum there."], "structure": {"cell": {"a": 5.667, "b": 4.669, "c": 7.543, "beta": 109.84}, "sites": [["Y", "2e", 0.2326, 0.25, 0.4285], ["Y", "2e", 0.2146, 0.25, 0.9331], ["Pd", "2e", 0.66, 0.25, 0.7923], ["Ag", "2e", 0.6701, 0.25, 0.2888]], "relaxed_in": "r²SCAN", "starting_structure": "a guess, made by putting other elements into a known structure and scaling its cell"}, "values": {"mean_charges_e": {"Y": 1.62, "Pd": -1.82, "Ag": -1.43}, "mean_basin_volumes_Å3": {"Y": 17.1, "Pd": 30.4, "Ag": 29.3}}, "ground_state": {"method": "r²SCAN", "program": "our DFT code", "energy_above_hull_meV_per_atom": 7, "magnetic_order": "none"}, "run_times": {"this_property": ["Our DFT code, r²SCAN single point with Bader charges (8 atoms, 490 k-points): 10 s on 16 vCPUs (Intel Xeon)."]}}